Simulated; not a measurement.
{"formula": "FrIn3", "space_group": "I-4m2", "property": "Bader charges", "method": {"name": "r²SCAN, with Bader's analysis of the density", "program": "our DFT code", "known_error": "In our tests on over 100 crystals, our DFT code's and VASP's mean charges of an element differed by 0.01 e in the median, and by about 0.3 e at most, in perchlorates, where our DFT code's match a calculation with all the electrons."}, "notes": ["Sites are numbered by element in the order of the structure's list, and are given only where an element's atoms differ by 0.05 e or more.", "A Bader charge is not an oxidation state: in a salt it's usually smaller, and in an alloy it also counts how the atoms share the space.", "Our own script averages the atoms' charges, and gives any maximum of the density on a bond between two like atoms of a non-metal or metalloid to those atoms.", "The values leave out spin–orbit coupling.", "The remaining notes are on the crystal's structure and ground state.", "Nearly all the compounds of Fr from which the hull is built are copies of like elements' compounds, so a missing competing phase is likelier than usual."], "caution": "The crystal's structure or ground state is in some doubt; see the notes after the results.", "values": {"mean_charges_e": {"Fr": 0.69, "In": -0.23}, "charges_of_unlike_sites_e": {"In1": -0.14, "In2": -0.22, "In3": -0.26}, "mean_basin_volumes_Å3": {"Fr": 44.3, "In": 33.9}}, "structure": {"cell": {"a": 7.166, "c": 17.043}, "sites": [["Fr", "2a", 0, 0, 0], ["Fr", "4f", 0, 0.5, 0.1276], ["In", "2b", 0, 0, 0.5], ["In", "8i", 0.2072, 0, 0.2218], ["In", "8i", 0.3038, 0, 0.3907]], "relaxed_in": "r²SCAN", "starting_structure": "a guess, made by putting other elements into another crystal's structure, with its cell estimated from like compounds, by learned potentials and a fit to DFT's volumes"}, "ground_state": {"method": "r²SCAN", "program": "our DFT code", "energy_above_hull_meV_per_atom": 0, "magnetic_order": "none"}, "notes_on_the_results": {"notes": ["The remaining notes are on the crystal's structure and ground state.", "In r²SCAN, a gap as narrow as this crystal's is often half the real one, or less."]}, "run_times": {"this_property": ["Our DFT code, r²SCAN single point with Bader charges (12 atoms, 147 k-points): 93 s on 4 vCPUs (Intel Xeon)."]}}